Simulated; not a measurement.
{"formula": "Sr2Zr3O8", "space_group": "C2/m", "property": "elastic stiffness", "method": {"name": "r²SCAN, from the stresses under strains of about 1% with the atoms relaxed, at 0 K", "program": "dft", "known_error": "In our tests of r²SCAN on semiconductors and insulators without moments, the bulk modulus was typically 6% from the measured one (167 crystals), and the shear modulus 4%, mostly too high (57)."}, "notes": ["The constants are the independent ones, in Voigt's notation, with x along a and y in the plane of a and b.", "The first three moduli are a polycrystal's, as Hill's means of Reuss's and Voigt's bounds, and they give the sound speeds and the Debye temperature. The hydrostatic bulk modulus is a single crystal's, in the limit of zero pressure. The minimum conductivity is Cahill's estimate of what vibrations alone would carry in the same solid fully disordered, at high temperature, and isn't the crystal's.", "An elastically stable crystal can still have unstable vibrations.", "The remaining notes are on the crystal's structure and ground state.", "The gap in r²SCAN is typically 20 to 30% too narrow, by our tests."], "values": {"bulk_modulus_GPa": 115, "shear_modulus_GPa": 48.9, "young_modulus_GPa": 129, "poisson_ratio": 0.31, "elastically_stable": true, "elastic_constants_GPa": {"C11": 156, "C12": 58.7, "C13": 77.1, "C22": 233, "C23": 105, "C33": 201, "C44": 59.5, "C55": 55.4, "C66": 28.4, "C15": -6.0, "C25": -4.7, "C35": -25.1, "C46": -1.3}, "density_g_per_cm3": 4.79, "hydrostatic_bulk_modulus_GPa": 111, "bulk_modulus_bounds_GPa": [111, 119], "shear_modulus_bounds_GPa": [45.9, 51.9], "universal_anisotropy_index": 0.72, "bulk_over_shear_modulus": 2.36, "young_moduli_along_x_y_z_GPa": [125, 174, 127], "linear_compressibilities_along_x_y_z_per_TPa": [4.5, 2.13, 2.35], "longitudinal_sound_speed_km_per_s": 6.14, "transverse_sound_speed_km_per_s": 3.2, "mean_sound_speed_km_per_s": 3.58, "debye_temperature_K": 428, "minimum_lattice_thermal_conductivity_W_per_m_K": 1.1}, "structure": {"cell": {"a": 11.857, "b": 6.581, "c": 5.492, "beta": 110.93}, "sites": [["Sr", "4i", 0.2801, 0, 0.842], ["Zr", "2a", 0, 0, 0], ["Zr", "4h", 0, 0.2631, 0.5], ["O", "4i", 0.0966, 0, 0.4079], ["O", "4i", 0.3972, 0, 0.5465], ["O", "8j", 0.1037, 0.2163, 0.8916]], "relaxed_in": "r²SCAN", "starting_structure": "a guess, made by putting other elements into a structure that a learned potential had relaxed, and scaling its cell"}, "ground_state": {"method": "r²SCAN", "program": "dft", "energy_above_hull_meV_per_atom": 62, "magnetic_order": "none"}, "run_times": {"this_property": ["r²SCAN relaxation in a fixed cell for the elastic constants, 9 runs (13 atoms, 100 k-points): from 6 s (1 step) to 18 s (5 steps) on 16 vCPUs, summing to 1.8 min."]}}